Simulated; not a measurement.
{"formula": "FrYSe4", "space_group": "P4/nbm", "property": "relaxed structure and formation energy", "method": {"name": "r²SCAN+rVV10", "program": "dft", "known_error": "On compounds with a large volume per atom in our tests, it missed measured formation enthalpies by 0.06 eV per atom and volumes by 1.7% on average."}, "notes": ["A learned potential took the relaxation's first steps, and DFT finished it. No distortion of lower symmetry was looked for, except any that an order of spins or orbitals brings, so the crystal may be unstable against one.", "The values with spin–orbit coupling rest on a further run, with no atom moved. All the others leave it out.", "The hull is built from a list of measured and predicted phases of these elements, in the same method. Most of those were relaxed by a learned potential and then loosely by DFT, which in a few left the potential's cell as it was.", "Our list of phases has no other structure of this formula, so none was compared.", "Nearly all the compounds of Fr from which the hull is built are copies of like elements' compounds, so a missing competing phase is likelier than usual.", "Francium has no stable isotope, so this crystal is radioactive."], "caution": "Some of these results are doubtful; see the notes after them.", "structure": {"origin_choice": 2, "cell": {"a": 6.277, "c": 9.078}, "sites": [["Fr", "2a", 0.25, 0.25, 0], ["Y", "2b", 0.25, 0.25, 0.5], ["Se", "8m", 0.1148, 0.8852, 0.3128]], "relaxed_in": "r²SCAN+rVV10", "before_relaxation": {"source": "a guess, made by putting other elements into another crystal's structure, with its cell estimated from like compounds, by learned potentials and a fit to DFT's volumes", "space_group": "P4/nbm", "origin_choice": 2, "cell": {"a": 6.351, "c": 9.107}, "sites": [["Fr", "2a", 0.25, 0.25, 0], ["Y", "2b", 0.25, 0.25, 0.5], ["Se", "8m", 0.1146, 0.8854, 0.3115]]}}, "values": {"formation_energy_eV_per_atom": -1.358, "energy_above_hull_meV_per_atom": 0, "band_gap_eV": 0.77, "gap_is_direct": false, "least_direct_gap_eV": 1.24, "density_g_per_cm3": 5.83, "volume_Å3_per_atom": 29.81, "magnetic_order": "none", "formation_energy_with_spin_orbit_eV_per_atom": -1.358, "band_gap_with_spin_orbit_eV": 0.76, "least_direct_gap_with_spin_orbit_eV": 1.24, "dimensions_of_bonding": 3, "is_polar": false, "nearest_neighbours_Å": {"Se–Se": 2.4, "Y–Se": 2.98, "Fr–Se": 3.74}, "neighbours": {"Fr": "8 Se at 3.74 Å", "Y": "8 Se at 2.98 Å [YSe₈ square antiprism]", "Se": "1 Se at 2.40 Å, 2 Y at 2.98 Å and 2 Fr at 3.74 Å"}, "lowest_mixture_of_other_formulas": [{"formula": "FrY3Se5", "space_group": "Pnma", "share_of_atoms": 0.5, "formation_energy_eV_per_atom": -2.137, "structure_is_by_analogy": true}, {"formula": "FrSe4", "space_group": "Pbcm", "share_of_atoms": 0.37, "formation_energy_eV_per_atom": -0.508, "structure_is_by_analogy": true}, {"formula": "Fr2Se5", "space_group": "P2_12_12_1", "share_of_atoms": 0.13, "formation_energy_eV_per_atom": -0.707, "structure_is_by_analogy": true}], "energy_above_that_mixture_meV_per_atom": -10}, "notes_on_the_results": {"notes": ["Through its 8 Se, Y shares edges with 4 Y. That count leaves out Fr.", "The formation energy is relative to bcc Fr (a calculated form, as the solid has never been made), hcp Y (ferromagnetic in r²SCAN+rVV10, unlike the real metal; the moments lower that metal by about 40 meV per Y atom) and trigonal Se.", "The relaxed crystal is itself among the listed phases, one built by analogy with a form of CsYSe₄.", "No moments survive from a start with parallel spins.", "The band gap is indirect, from Γ to a point near k = (0.28, 0.28, 0). The least direct gap lies at Γ. Here k is in the reciprocal axes of the conventional cell.", "At its size, the gap in r²SCAN+rVV10 is typically 20 to 40% too narrow, by our tests, and can be under half the real one."]}, "run_times": {"relaxation_and_ground_state": ["The learned potential PET-MAD, first guess at the structure, which DFT may not use (12 atoms): 7 s on 4 vCPUs (AMD EPYC).", "r²SCAN+rVV10 single point, 4 runs (12 atoms): from 30 s (100 k-points) to 55 s (36 k-points, spin-polarised) on 4 vCPUs (Intel Xeon), summing to 2.6 min.", "r²SCAN+rVV10 relaxation (12 atoms, 64 k-points, 5 steps): 39 s on 16 vCPUs (Intel Xeon).", "r²SCAN+rVV10 single point with band energies (12 atoms, 64 k-points, bands at 43 k-points): 15 s on 16 vCPUs (Intel Xeon).", "r²SCAN+rVV10 single point with band energies, 2 runs (12 atoms, 64 k-points): 40 s (bands at 11 k-points) and 42 s (bands at 14 k-points) on 4 vCPUs (Intel Xeon).", "r²SCAN+rVV10+SOC single point with band energies (12 atoms, 36 k-points, bands at 11 k-points): 2.3 min on 16 vCPUs (Intel Xeon).", "Together these used 67 vCPU-minutes."]}}